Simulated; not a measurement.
{"formula": "Sr5La6Ta4O24", "space_group": "C2/c", "property": "band gap", "method": {"name": "HSE06, without phonons or spin–orbit coupling, but for the values that name the coupling", "program": "dft"}, "notes": ["The change that spin–orbit coupling makes to the gap is from HSE06 made self-consistent with it."], "structure": {"cell": {"a": 16.43, "b": 16.574, "c": 11.624, "beta": 134.8}, "sites": [["Sr", "4e", 0, 0.1135, 0.25], ["Sr", "4e", 0, 0.6354, 0.25], ["Sr", "4e", 0, 0.8564, 0.25], ["Sr", "8f", 0.2331, 0.115, 0.777], ["La", "8f", 0.0244, 0.284, 0.4819], ["La", "8f", 0.2036, 0.1336, 0.1865], ["La", "8f", 0.2075, 0.4671, 0.4337], ["Ta", "4a", 0, 0, 0], ["Ta", "4b", 0, 0.5, 0], ["Ta", "4c", 0.25, 0.25, 0], ["Ta", "4d", 0.25, 0.25, 0.5], ["O", "8f", 0.005, 0.1174, 0.5411], ["O", "8f", 0.0799, 0.4095, 0.1618], ["O", "8f", 0.1012, 0.4718, 0.9678], ["O", "8f", 0.1136, 0.4254, 0.6819], ["O", "8f", 0.1202, 0.2238, 0.2623], ["O", "8f", 0.1235, 0.0264, 0.2408], ["O", "8f", 0.1306, 0.2675, 0.0051], ["O", "8f", 0.1289, 0.0084, 0.5196], ["O", "8f", 0.1339, 0.2571, 0.7612], ["O", "8f", 0.1729, 0.1787, 0.5329], ["O", "8f", 0.1725, 0.3426, 0.5053], ["O", "8f", 0.2189, 0.1323, 0.9819]], "relaxed_in": "r²SCAN", "starting_structure": "a guess, made by putting other elements into another crystal's structure, and relaxing or resizing it with learned potentials"}, "values": {"band_gap_eV": 5.09, "gap_type": "direct", "valence_top_at": "Γ", "conduction_bottom_at": "Γ", "least_direct_gap_eV": 5.09, "band_gap_with_spin_orbit_eV": 5.06, "least_direct_gap_with_spin_orbit_eV": 5.06}, "ground_state": {"method": "r²SCAN", "program": "dft", "energy_above_hull_meV_per_atom": 0, "band_gap_eV": 4.05, "band_gap_with_spin_orbit_eV": 4.02, "magnetic_order": "none"}, "notes_on_the_results": {"on_the_method": {"known_error": "In our tests on 35 oxides of early transition metals to which it gave over 4 eV, HSE06's gap was always wider than the measured one, mostly an edge of absorption, by 1.0 eV on average."}}, "run_times": {"this_property": ["HSE06 single point with band energies (78 atoms, 4 k-points, bands at 5 k-points): 2.0 min on 32 vCPUs (Intel Xeon).", "HSE06 single point (78 atoms, 4 k-points): 48 s on 32 vCPUs (Intel Xeon).", "HSE06+SOC single point (78 atoms, 4 k-points): 7.1 min on 32 vCPUs (Intel Xeon).", "Together these used 5.3 vCPU-hours."]}}